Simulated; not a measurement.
{"material": "I-42d CuBSe₂(110) on P2₁/c La₂SiO₅(10-1)", "family": "junctions of semiconductors and insulators", "design": {"substrate": "La2SiO5", "film": "CuBSe2", "fit": 1}, "method": "One abrupt interface between two stoichiometric slabs in vacuum, at 0 K, with the film strained to the substrate. Indices are on the axes of each space group's standard setting. Each crystal was relaxed beforehand in r²SCAN+rVV10 in VASP. The learned potential PET-MAD ranked its faces and endings, and with D3 chose the arrangement, and but for magnetic metals and some other magnets set the film's thinning and inner displacements and each slab's far face, which DFT holds as they are. r²SCAN+rVV10 in our DFT code (PAW, 480 eV, dipole correction) relaxed up to 6 Å on each side of the interface, and the same atoms of each slab alone, for up to three pairs of endings. The values are those of the pair with the highest work of separation less the cost of its two cuts, which is the potential's less what the bare slabs gain in DFT. Band edges are those of the unstrained bulk crystals in HSE06, plus any spin–orbit shift from r²SCAN in VASP, lined up by the atoms' potentials in each slab's middle, and followed to the interface along any field there.", "check_against_measurements": {"summary": "The valence offsets were compared with published measurements on 103 pairs, whatever face was measured, and the conduction offsets on 40, many of them derived from measured gaps. They were 0.91 and 0.93 eV off (root mean square). Half of the valence offsets were within 0.38 eV, but 19 missed by over 1 eV, and the worst by 3.9 eV. Sorted afterwards, those with a face that is said to be made neutral by a partly filled plane, or with a warning of a field, did no better than predicting no change, and those with a gap of over 6 eV were about 1.2 eV off. The work and the dipole are unchecked. About a fifth of the library was added after this comparison: most of its magnets, ordered alloys and semimetals, every crystal of over 24 atoms, and those with Pr, Nd or a noble gas.", "properties": {"valence offset": {"bar": "missed, with a mean error in a change of 0.92 eV, against a bar of 0.35 and 1.76 for predicting no change", "least_change_taken_as_resolved": "0.95 eV"}, "conduction offset": {"bar": "missed, with a mean error in a change of 0.70 eV, against a bar of 0.35 and 1.42 for predicting no change", "least_change_taken_as_resolved": "0.95 eV"}}}, "known_limit": "Our DFT code often warns that a k-mesh, which is shifted off Γ, lacks the crystal's symmetry. For 107 bulk crystals with that warning, the HSE06 gaps were within 0.1 eV of VASP's. Its effect on the slabs is untested.", "warnings": ["Only those faces of La₂SiO₅ that have small cells were tried, so it may have one of lower energy.", "Nothing tests how far the two crystals would react in time, or whether this interface could be grown. Other faces, endings or oxygen contents can give very different values."], "substrate": {"formula": "La2SiO5", "space_group": "P2_1/c", "lattice_lengths_A": [9.279, 7.502, 7.012], "face": "(10-1)", "cells_in_the_ending": 1, "outer_planes_before_relaxing": "O₂, O₃ at 0.4 Å, La₂Si at 1.0 Å, La₂Si at 1.3 Å", "on_the_relaxed_bare_face": "each element's outermost atom lies at a depth of 0.0 Å for O, 0.9 Å for La and 1.0 Å for Si", "hse06_gap_eV": 6.24, "r2scan_rvv10_gap_without_spin_orbit_coupling_eV": 5.07, "spin_orbit_coupling_included": true, "bare_ionisation_energy_eV": 6.96, "bare_electron_affinity_eV": 0.72}, "film": {"formula": "CuBSe2", "space_group": "I-42d", "lattice_lengths_A": [5.273, 5.273, 9.643], "face": "(110)", "cells_in_the_ending": 1, "outer_planes_before_relaxing": "CuBSe, Se at 0.3 Å, CuBSe at 2.0 Å, Se at 2.2 Å", "on_the_relaxed_bare_face": "each element's outermost atom lies at a depth of 0.0 Å for Se, 0.9 Å for Cu and 1.1 Å for B", "note": "The lattice lengths are the unstrained crystal's, and the bare levels the strained film's.", "hse06_gap_eV": 2.34, "r2scan_rvv10_gap_without_spin_orbit_coupling_eV": 1.66, "spin_orbit_coupling_included": true, "bare_ionisation_energy_eV": 5.45, "bare_electron_affinity_eV": 3.11}, "fit": "2 cells of CuBSe₂(110) on 1 of La₂SiO₅(10-1), with [1-10] along [010], in 72.6 Å² and 176 atoms; the film is strained by +0.6% and +0.4% in the plane and −0.2% along its normal", "values": {"valence_offset_eV": 1.92, "conduction_offset_eV": -1.98, "work_of_separation_J_per_m2": 0.52, "shortest_distance_across_A": 1.99, "interface_dipole_eV": 0.41, "alignment": "straddling (type I), with the lower conduction edge in CuBSe₂ and the higher valence edge in CuBSe₂"}, "standard_errors": {}, "definitions": {"valence_offset_eV": "The film's valence edge less the substrate's.", "conduction_offset_eV": "The film's conduction edge less the substrate's.", "work_of_separation_J_per_m2": "The energy to part the interface into two relaxed slabs, with the film still strained.", "shortest_distance_across_A": "The shortest distance between an atom of the substrate and one of the film.", "interface_dipole_eV": "How far joining raises the film's levels against the substrate's, from where a common vacuum level puts them."}, "search": ["the learned potential PET-MAD, with D3's dispersion, relaxed 32 placings, and has a work of separation of 0.61 J/m² for this one", "La₂SiO₅ ends, before relaxing and in one cell of its face, in O₂, O₃ at 0.4 Å, La₂Si at 1.0 Å, La₂Si at 1.3 Å", "CuBSe₂ ends, before relaxing and in one cell of its face, in CuBSe, Se at 0.3 Å, CuBSe at 2.0 Å, Se at 2.2 Å"], "other_endings": [], "bonding": "shortest distance across 1.99 Å (Cu–O, the film's atom first); contacts within 1.17 times their covalent radii and 0.7 Å of both atoms' shortest: Cu–O 1.4 per nm² at 1.99 Å, Se–La 5.5 per nm² at 3.25–3.68 Å", "structure": {"cell_A": [[7.502, 0.0, 0.0], [0.0, 9.682, 0.0], [0.0, 0.0, 50.4]], "symbols": "O O O O O La La Si Si La La O O O O O O O O O O La La Si Si La La O O O O O O O O O O La La Si Si La La O O O O O O O O O O La La Si Si La La O O O O O O O O O O La La Si Si La La O O O O O O O O O O La La Si Si La La O O O O O Se Cu B Se Se Cu B Se Se Cu B Se Se Cu B Se Se Cu B Se Se Cu B Se Se Cu B Se Se Cu B Se Se Cu B Se Se Cu B Se Se Cu B Se Se Cu B Se Se Cu B Se Se Cu B Se Se Cu B Se Se Cu B Se Se Cu B Se Se Cu B Se Se Cu B Se Se Cu B Se", "substrate_atoms": 96, "positions_from_the_learned_potential_A": [[0.63, 5.78, 6.54], [3.93, 2.33, 6.81], [2.77, 9.48, 6.97], [5.67, 4.46, 7.09], [6.58, 9.47, 7.19], [2.7, 4.43, 7.38], [0.91, 8.07, 7.46], [6.99, 5.23, 7.58], [3.11, 1.22, 7.67], [4.74, 8.19, 7.87], [6.19, 2.09, 7.86], [2.89, 6.65, 8.16], [1.83, 2.0, 8.28], [6.57, 6.59, 8.43], [0.35, 4.16, 8.49], [4.26, 0.77, 8.79], [3.22, 4.27, 9.66], [7.19, 0.87, 9.96], [0.99, 8.15, 9.96], [5.61, 2.99, 10.13], [4.7, 7.98, 10.22], [1.1, 2.95, 10.47], [2.81, 6.58, 10.6], [4.33, 3.73, 10.75], [0.56, 9.49, 10.83], [6.57, 6.62, 10.96], [4.9, 0.58, 11.1], [0.97, 5.25, 11.37], [1.84, 0.55, 11.46], [4.74, 5.08, 11.59], [3.47, 2.67, 11.66], [6.97, 8.92, 11.91], [0.53, 2.81, 12.85], [4.03, 9.06, 13.11], [2.76, 6.65, 13.18], [5.65, 1.49, 13.32], [6.55, 6.49, 13.4], [2.6, 1.5, 13.69], [0.94, 5.1, 13.8], [6.92, 2.26, 13.93], [3.17, 8.0, 14.02], [4.69, 5.16, 14.15], [6.35, 8.77, 14.26], [2.8, 3.77, 14.55], [1.89, 8.77, 14.63], [6.51, 3.61, 14.77], [0.28, 1.21, 14.84], [4.28, 7.45, 15.1], [3.22, 1.35, 16.04], [7.22, 7.59, 16.3], [0.99, 5.19, 16.36], [5.61, 0.03, 16.5], [4.7, 5.03, 16.58], [1.15, 0.03, 16.87], [2.82, 3.64, 16.98], [4.34, 0.79, 17.12], [0.58, 6.54, 17.2], [6.57, 3.7, 17.34], [4.91, 7.3, 17.45], [0.95, 2.31, 17.74], [1.86, 7.31, 17.82], [4.74, 2.14, 17.95], [3.47, 9.42, 18.02], [6.97, 5.98, 18.28], [0.53, 9.56, 19.22], [4.03, 6.1, 19.47], [2.8, 3.69, 19.56], [5.66, 8.25, 19.67], [6.56, 3.54, 19.76], [2.59, 8.22, 20.03], [0.95, 2.16, 20.18], [6.93, 8.99, 20.31], [3.18, 5.06, 20.39], [4.72, 2.22, 20.57], [6.42, 5.82, 20.67], [2.82, 0.84, 20.9], [1.88, 5.8, 20.98], [6.52, 0.63, 21.18], [0.32, 7.91, 21.16], [4.28, 4.53, 21.49], [3.21, 8.04, 22.3], [7.2, 4.65, 22.68], [0.92, 2.21, 22.69], [5.65, 6.79, 22.76], [4.7, 2.17, 23.02], [1.27, 6.74, 23.29], [2.79, 0.63, 23.28], [4.4, 7.59, 23.37], [0.63, 3.6, 23.52], [6.61, 0.74, 23.76], [4.71, 4.4, 23.8], [0.94, 9.01, 23.92], [2.02, 4.33, 23.88], [4.75, 9.01, 24.07], [3.58, 6.53, 24.28], [7.1, 3.12, 24.71], [4.36, 8.92, 43.86], [2.35, 9.65, 42.94], [5.85, 9.66, 42.88], [3.9, 3.86, 43.22], [5.92, 1.6, 41.69], [4.22, 7.88, 41.7], [4.16, 2.75, 41.51], [2.41, 1.61, 41.3], [4.32, 3.99, 39.81], [6.03, 0.37, 39.64], [2.24, 0.4, 39.64], [3.95, 8.88, 39.5], [2.07, 1.6, 37.96], [4.12, 2.81, 37.79], [4.12, 7.66, 37.79], [6.18, 1.6, 37.62], [4.3, 8.87, 36.1], [2.25, 0.39, 35.93], [6.0, 0.39, 35.93], [3.95, 4.02, 35.76], [5.83, 1.6, 34.24], [4.12, 7.65, 34.07], [4.12, 2.81, 34.07], [2.42, 1.6, 33.9], [4.3, 4.03, 32.38], [6.0, 0.39, 32.21], [2.25, 0.39, 32.21], [3.95, 8.87, 32.04], [2.06, 1.63, 30.5], [4.13, 2.82, 30.33], [4.1, 7.65, 30.37], [6.16, 1.6, 30.21], [4.31, 8.85, 28.69], [2.49, 0.7, 28.31], [6.04, 0.32, 28.57], [4.06, 4.11, 28.31], [5.68, 1.49, 26.91], [0.18, 2.91, 26.6], [3.88, 2.4, 27.27], [2.36, 1.84, 26.24], [0.61, 4.07, 43.86], [6.1, 4.81, 42.94], [2.1, 4.82, 42.88], [0.15, 8.7, 43.22], [2.17, 6.44, 41.69], [0.47, 3.04, 41.7], [0.41, 7.59, 41.51], [6.16, 6.46, 41.3], [0.57, 8.84, 39.81], [2.28, 5.22, 39.64], [5.99, 5.24, 39.64], [0.2, 4.04, 39.5], [5.83, 6.44, 37.96], [0.37, 7.65, 37.79], [0.37, 2.81, 37.79], [2.42, 6.45, 37.62], [0.55, 4.03, 36.1], [6.0, 5.23, 35.93], [2.25, 5.24, 35.93], [0.2, 8.87, 35.76], [2.07, 6.44, 34.24], [0.37, 2.81, 34.07], [0.37, 7.66, 34.07], [6.18, 6.45, 33.9], [0.55, 8.87, 32.38], [2.25, 5.23, 32.21], [6.0, 5.24, 32.21], [0.2, 4.02, 32.04], [5.82, 6.46, 30.49], [0.38, 7.66, 30.34], [0.35, 2.81, 30.35], [2.41, 6.43, 30.2], [0.54, 4.01, 28.66], [6.23, 5.57, 28.25], [2.28, 5.17, 28.53], [0.31, 8.94, 28.32], [1.95, 6.33, 26.85], [4.13, 7.33, 26.91], [0.18, 7.25, 27.26], [6.22, 6.66, 26.11]], "relaxed_positions_A": [[0.63, 5.78, 6.54], [3.93, 2.33, 6.81], [2.77, 9.48, 6.97], [5.67, 4.46, 7.09], [6.58, 9.47, 7.19], [2.7, 4.43, 7.38], [0.91, 8.07, 7.46], [6.99, 5.23, 7.58], [3.11, 1.22, 7.67], [4.74, 8.19, 7.87], [6.19, 2.09, 7.86], [2.89, 6.65, 8.16], [1.83, 2.0, 8.28], [6.57, 6.59, 8.43], [0.35, 4.16, 8.49], [4.26, 0.77, 8.79], [3.22, 4.27, 9.66], [7.19, 0.87, 9.96], [0.99, 8.15, 9.96], [5.61, 2.99, 10.13], [4.7, 7.98, 10.22], [1.1, 2.95, 10.47], [2.81, 6.58, 10.6], [4.33, 3.73, 10.75], [0.56, 9.49, 10.83], [6.57, 6.62, 10.96], [4.9, 0.58, 11.1], [0.97, 5.25, 11.37], [1.84, 0.55, 11.46], [4.74, 5.08, 11.59], [3.47, 2.67, 11.66], [6.97, 8.92, 11.91], [0.53, 2.81, 12.85], [4.03, 9.06, 13.11], [2.76, 6.65, 13.18], [5.65, 1.49, 13.32], [6.55, 6.49, 13.4], [2.6, 1.5, 13.69], [0.94, 5.1, 13.8], [6.92, 2.26, 13.93], [3.17, 8.0, 14.02], [4.69, 5.16, 14.15], [6.35, 8.77, 14.26], [2.8, 3.77, 14.55], [1.89, 8.77, 14.63], [6.51, 3.61, 14.77], [0.28, 1.21, 14.84], [4.28, 7.45, 15.1], [3.22, 1.35, 16.04], [7.22, 7.59, 16.3], [0.99, 5.19, 16.36], [5.61, 0.03, 16.5], [4.7, 5.03, 16.58], [1.15, 0.03, 16.87], [2.82, 3.64, 16.98], [4.34, 0.79, 17.12], [0.58, 6.54, 17.2], [6.57, 3.7, 17.34], [4.91, 7.3, 17.45], [0.95, 2.31, 17.74], [1.86, 7.31, 17.82], [4.74, 2.14, 17.95], [3.47, 9.42, 18.02], [6.97, 5.98, 18.28], [0.53, 9.56, 19.22], [4.03, 6.11, 19.48], [2.79, 3.7, 19.57], [5.66, 8.24, 19.69], [6.56, 3.54, 19.77], [2.59, 8.22, 20.03], [0.95, 2.16, 20.17], [6.93, 8.99, 20.32], [3.17, 5.07, 20.39], [4.72, 2.24, 20.54], [6.41, 5.84, 20.65], [2.84, 0.84, 20.92], [1.89, 5.81, 21.0], [6.52, 0.64, 21.19], [0.32, 7.92, 21.18], [4.29, 4.53, 21.48], [3.22, 8.03, 22.34], [7.21, 4.68, 22.68], [0.94, 2.23, 22.71], [5.65, 6.78, 22.81], [4.69, 2.18, 23.03], [1.27, 6.76, 23.29], [2.81, 0.63, 23.28], [4.41, 7.6, 23.41], [0.64, 3.63, 23.53], [6.62, 0.77, 23.73], [4.75, 4.42, 23.78], [0.93, 9.03, 23.94], [2.03, 4.35, 23.91], [4.78, 9.02, 24.1], [3.6, 6.57, 24.38], [7.09, 3.14, 24.71], [4.35, 8.9, 43.89], [2.34, 9.63, 42.97], [5.83, 9.64, 42.9], [3.88, 3.84, 43.25], [5.9, 1.58, 41.72], [4.2, 7.86, 41.72], [4.15, 2.73, 41.53], [2.39, 1.6, 41.33], [4.3, 3.98, 39.84], [6.02, 0.36, 39.66], [2.22, 0.38, 39.66], [3.94, 8.86, 39.52], [2.06, 1.58, 37.98], [4.11, 2.79, 37.82], [4.11, 7.64, 37.82], [6.16, 1.59, 37.64], [4.28, 8.85, 36.12], [2.23, 0.37, 35.95], [5.98, 0.38, 35.96], [3.93, 4.01, 35.78], [5.81, 1.58, 34.26], [4.11, 7.63, 34.1], [4.11, 2.8, 34.09], [2.41, 1.59, 33.92], [4.28, 4.01, 32.4], [5.98, 0.37, 32.23], [2.23, 0.38, 32.23], [3.93, 8.85, 32.06], [2.05, 1.6, 30.53], [4.11, 2.79, 30.37], [4.08, 7.63, 30.38], [6.14, 1.58, 30.24], [4.29, 8.81, 28.68], [2.43, 0.61, 28.33], [6.01, 0.32, 28.57], [4.02, 4.07, 28.35], [5.66, 1.48, 26.92], [0.18, 2.88, 26.6], [3.85, 2.36, 27.3], [2.33, 1.77, 26.29], [0.6, 4.06, 43.89], [6.09, 4.79, 42.97], [2.08, 4.8, 42.9], [0.13, 8.68, 43.25], [2.15, 6.42, 41.72], [0.45, 3.02, 41.72], [0.4, 7.57, 41.53], [6.14, 6.44, 41.33], [0.55, 8.82, 39.84], [2.26, 5.2, 39.66], [5.98, 5.22, 39.66], [0.19, 4.02, 39.52], [5.81, 6.43, 37.98], [0.36, 7.63, 37.82], [0.36, 2.8, 37.82], [2.41, 6.43, 37.64], [0.53, 4.01, 36.12], [5.98, 5.21, 35.95], [2.23, 5.22, 35.96], [0.18, 8.85, 35.78], [2.06, 6.43, 34.26], [0.36, 2.79, 34.1], [0.36, 7.64, 34.09], [6.16, 6.43, 33.92], [0.53, 8.85, 32.4], [2.23, 5.21, 32.23], [5.98, 5.22, 32.23], [0.18, 4.01, 32.06], [5.8, 6.43, 30.52], [0.35, 7.63, 30.37], [0.33, 2.79, 30.37], [2.39, 6.42, 30.23], [0.53, 3.99, 28.68], [6.17, 5.5, 28.29], [2.25, 5.16, 28.56], [0.28, 8.92, 28.36], [1.92, 6.3, 26.88], [4.06, 7.36, 26.77], [0.16, 7.22, 27.3], [6.21, 6.59, 26.18]], "largest_force_eV_per_A": 0.04}, "run_times": ["structure search with the learned potential PET-MAD and D3 (176 atoms): 465 s on 16 vCPUs (AMD EPYC).", "r²SCAN+rVV10 potentials and edges of a bulk crystal in our DFT code, 2 runs (8 to 32 atoms): 9 to 19 s each on 16 vCPUs (AMD EPYC, Intel Xeon).", "HSE06 band edges of a bulk crystal in our DFT code (32 atoms): 12 s on 60 vCPUs (AMD EPYC).", "HSE06 band edges of a bulk crystal in our DFT code (8 atoms): 15 s on 16 vCPUs (AMD EPYC).", "r²SCAN+rVV10 relaxation of a slab in our DFT code, 3 runs (80 to 176 atoms): 72 to 852 s each on 16 vCPUs (AMD EPYC).", "r²SCAN+rVV10 single point of a slab in our DFT code, 3 runs (80 to 176 atoms): 45 to 351 s each on 16 vCPUs (AMD EPYC)."]}